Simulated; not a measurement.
{"material": "R-3m GeSb₂Te₄(0001) on P-62m CaAgAs(10-10)", "family": "junctions of semiconductors and insulators", "design": {"substrate": "CaAgAs", "film": "GeSb2Te4", "fit": 1}, "method": "One abrupt interface between two stoichiometric slabs in vacuum, at 0 K, with the film strained to the substrate. Indices are on the axes of each space group's standard setting. Each crystal was relaxed beforehand in r²SCAN+rVV10 in VASP. The learned potential PET-MAD ranked its faces and endings, and with D3 chose the arrangement, and but for magnetic metals and some other magnets set the film's thinning and inner displacements and each slab's far face, which DFT holds as they are. r²SCAN+rVV10 in our DFT code (PAW, 480 eV, dipole correction) relaxed up to 6 Å on each side of the interface, and the same atoms of each slab alone, for up to three pairs of endings. The values are those of the pair whose joined cell has the lowest energy in that DFT, once their unlike far faces are allowed for. The joined cells have the same atoms, and what one far face costs more than another is taken from single points of the same method, on slabs as wide as one repeat of the ending, which have those far faces, as the potential relaxed them, under the same top. Band edges are those of the unstrained bulk crystals in HSE06, plus any spin–orbit shift, lined up by the atoms' potentials in each slab's middle, and followed to the interface along any field there. The spin–orbit shifts of CaAgAs and GeSb₂Te₄ are HSE06's own, on that build. They're how far the whole zone's edges move, against the mean potential, when the coupling is turned on.", "check_against_measurements": {"summary": "The valence offsets were compared with published measurements on 103 pairs, whatever face was measured, and the conduction offsets on 40, many of them derived from measured gaps. They were 0.91 and 0.93 eV off (root mean square). Half of the valence offsets were within 0.38 eV, but 19 missed by over 1 eV, and the worst by 3.9 eV. Sorted afterwards, those with a face that is said to be made neutral by a partly filled plane, or with a warning of a field, did no better than predicting no change, and those with a gap of over 6 eV were about 1.2 eV off. The work and the dipole are unchecked. About a fifth of the library was added after this comparison: most of its magnets, ordered alloys and semimetals, every crystal of over 24 atoms, and those with Pr, Nd or a noble gas.", "properties": {"valence offset": {"bar": "missed, with a mean error in a change of 0.92 eV, against a bar of 0.35 and 1.76 for predicting no change", "least_change_taken_as_resolved": "0.95 eV"}, "conduction offset": {"bar": "missed, with a mean error in a change of 0.70 eV, against a bar of 0.35 and 1.42 for predicting no change", "least_change_taken_as_resolved": "0.95 eV"}}}, "known_limit": "Our DFT code often warns that a k-mesh, which is shifted off Γ, lacks the crystal's symmetry. For 107 bulk crystals with that warning, the HSE06 gaps were within 0.1 eV of VASP's. Its effect on the slabs is untested.", "warnings": ["GeSb₂Te₄ is a small ordered cell, which stands for a crystal whose mixed atoms are usually disordered. Its gap and band edges may differ from a random one's by a few tenths of an eV.", "Nothing tests how far the two crystals would react in time, or whether this interface could be grown. Other faces, endings or oxygen contents can give very different values."], "caution": "Some of these results are doubtful; see the notes after them.", "substrate": {"formula": "CaAgAs", "space_group": "P-62m", "lattice_lengths_A": [7.18, 7.18, 4.264], "face": "(10-10)", "cells_in_the_ending": 1, "outer_planes_before_relaxing": "CaAgAs, Ag at 1.6 Å, As at 2.1 Å, Ca at 2.6 Å", "on_the_relaxed_bare_face": "each element's outermost atom lies at a depth of 0.0 Å for As, 0.1 Å for Ca and 0.3 Å for Ag", "hse06_gap_eV": 0.06, "r2scan_rvv10_gap_without_spin_orbit_coupling_eV": 0.1, "spin_orbit_coupling_included": true, "bare_ionisation_energy_eV": 3.33, "bare_electron_affinity_eV": 3.27}, "film": {"formula": "GeSb2Te4", "space_group": "R-3m", "lattice_lengths_A": [4.26, 4.26, 41.25], "face": "(0001)", "cells_in_the_ending": 1, "outer_planes_before_relaxing": "Te, Sb at 1.7 Å", "on_the_relaxed_bare_face": "each element's outermost atom lies at a depth of 0.0 Å for Te, 1.7 Å for Sb and 5.4 Å for Ge", "note": "The lattice lengths are the unstrained crystal's, and the bare levels the strained film's.", "hse06_gap_eV": 0.12, "r2scan_rvv10_gap_without_spin_orbit_coupling_eV": 0.31, "spin_orbit_coupling_included": true, "bare_ionisation_energy_eV": 4.55, "bare_electron_affinity_eV": 4.43}, "fit": "2 cells of GeSb₂Te₄(0001) on 1 of CaAgAs(10-10), with [1-210] along [0001], in 30.6 Å² and 64 atoms; the film is strained by +0.1% and −2.7% in the plane and +1.5% along its normal", "values": {"valence_offset_eV": null, "conduction_offset_eV": null, "work_of_separation_J_per_m2": 0.75, "shortest_distance_across_A": 3.11, "interface_dipole_eV": null, "alignment": null}, "standard_errors": {"valence_offset_eV": null, "conduction_offset_eV": null, "interface_dipole_eV": null}, "definitions": {"valence_offset_eV": "The film's valence edge less the substrate's.", "conduction_offset_eV": "The film's conduction edge less the substrate's.", "work_of_separation_J_per_m2": "The energy to part the interface into two relaxed slabs, with the film still strained.", "shortest_distance_across_A": "The shortest distance between an atom of the substrate and one of the film.", "interface_dipole_eV": "How far joining raises the film's levels against the substrate's, from where a common vacuum level puts them.", "standard_errors": "Rough allowances for tied endings, a field in a slab, charge in r²SCAN's bands or a semimetal's gap on the k-mesh. They aren't statistical, and leave out the method's own error."}, "search": ["the learned potential PET-MAD, with D3's dispersion, relaxed 48 placings of 3 pairs of endings, and has a work of separation of 0.88 J/m² for this one", "CaAgAs ends, before relaxing and in one cell of its face, in CaAgAs, Ag at 1.6 Å, As at 2.1 Å, Ca at 2.6 Å", "GeSb₂Te₄ ends, before relaxing and in one cell of its face, in Te, Sb at 1.7 Å"], "other_endings": null, "bonding": "shortest distance across 3.11 Å (Te–As, the film's atom first); contacts within 1.17 times their covalent radii and 0.7 Å of both atoms' shortest: Te–Ca 9.8 per nm² at 3.24–3.41 Å, Te–Ag 6.5 per nm² at 3.25–3.31 Å", "structure": {"cell_A": [[4.264, 0.0, 0.0], [0.0, 7.18, 0.0], [0.0, 0.0, 64.0]], "symbols": "Ag As Ca Ca As Ag Ca Ag As Ag As Ca Ca As Ag Ca Ag As Ag As Ca Ca As Ag Ca Ag As Ag As Ca Ca As Ag Ca Ag As Te Sb Te Ge Te Sb Te Te Sb Te Ge Te Sb Te Te Sb Te Ge Te Sb Te Te Sb Te Ge Te Sb Te", "substrate_atoms": 36, "positions_from_the_learned_potential_A": [[2.13, 1.23, 6.9], [2.13, 3.75, 7.13], [0.0, 5.64, 7.5], [4.26, 2.27, 8.73], [2.13, 7.16, 9.17], [2.13, 4.5, 9.72], [4.26, 6.58, 11.23], [2.13, 1.82, 11.25], [4.26, 3.61, 11.31], [2.13, 4.49, 12.78], [2.13, 0.0, 13.3], [0.0, 2.1, 13.8], [0.0, 5.69, 14.87], [2.13, 3.59, 15.37], [2.13, 0.9, 15.9], [0.0, 2.97, 17.45], [2.13, 5.39, 17.45], [0.0, 7.18, 17.45], [2.13, 0.9, 19.0], [2.13, 3.59, 19.52], [0.0, 5.69, 20.02], [0.0, 2.1, 21.09], [2.13, 7.18, 21.59], [2.13, 4.49, 22.11], [0.0, 6.56, 23.67], [2.13, 1.8, 23.67], [0.0, 3.59, 23.67], [2.13, 4.49, 25.22], [2.13, 7.18, 25.67], [4.26, 2.08, 26.27], [4.26, 5.68, 27.23], [2.13, 3.59, 27.88], [2.12, 0.91, 28.23], [4.25, 2.94, 29.96], [2.12, 5.6, 29.65], [4.26, 0.11, 29.63], [2.06, 6.33, 57.1], [4.19, 5.16, 55.38], [2.06, 3.99, 53.34], [2.05, 6.42, 51.66], [4.19, 5.23, 49.95], [4.19, 0.45, 47.92], [2.06, 6.45, 46.19], [4.19, 5.2, 43.18], [2.05, 4.01, 41.46], [2.06, 6.41, 39.42], [4.18, 5.22, 37.71], [4.19, 0.43, 35.97], [2.06, 6.45, 34.06], [4.19, 5.3, 32.15], [4.19, 2.74, 57.1], [2.05, 1.57, 55.38], [4.19, 0.4, 53.34], [4.18, 2.83, 51.66], [2.06, 1.64, 49.95], [2.05, 4.04, 47.92], [4.19, 2.86, 46.19], [2.06, 1.61, 43.18], [4.18, 0.42, 41.46], [4.19, 2.82, 39.42], [2.05, 1.63, 37.71], [2.07, 4.07, 36.02], [4.19, 2.97, 33.97], [2.08, 1.76, 32.26]], "relaxed_positions_A": [[2.13, 1.23, 6.9], [2.13, 3.75, 7.13], [0.0, 5.64, 7.5], [4.26, 2.27, 8.73], [2.13, 7.16, 9.17], [2.13, 4.5, 9.72], [4.26, 6.58, 11.23], [2.13, 1.82, 11.25], [4.26, 3.61, 11.31], [2.13, 4.49, 12.78], [2.13, 0.0, 13.3], [0.0, 2.1, 13.8], [0.0, 5.69, 14.87], [2.13, 3.59, 15.37], [2.13, 0.9, 15.9], [0.0, 2.97, 17.45], [2.13, 5.39, 17.45], [0.0, 7.18, 17.45], [2.13, 0.9, 19.0], [2.13, 3.59, 19.52], [0.0, 5.69, 20.02], [0.0, 2.1, 21.09], [2.13, 7.18, 21.59], [2.13, 4.49, 22.11], [0.0, 6.56, 23.67], [2.13, 1.8, 23.67], [0.0, 3.59, 23.67], [2.13, 4.49, 25.22], [2.13, 7.19, 25.69], [4.26, 2.1, 26.27], [4.26, 5.7, 27.26], [2.12, 3.6, 27.89], [2.13, 0.93, 28.26], [4.25, 2.96, 29.94], [2.12, 5.61, 29.65], [4.26, 0.12, 29.71], [2.08, 6.26, 57.14], [4.21, 5.08, 55.42], [2.08, 3.91, 53.38], [2.07, 6.34, 51.7], [4.21, 5.16, 49.99], [4.21, 0.37, 47.95], [2.08, 6.37, 46.23], [4.21, 5.12, 43.22], [2.07, 3.94, 41.5], [2.08, 6.34, 39.46], [4.2, 5.15, 37.75], [4.21, 0.39, 35.99], [2.07, 6.42, 34.08], [4.2, 5.35, 32.13], [4.21, 2.67, 57.14], [2.07, 1.49, 55.42], [4.21, 0.32, 53.38], [4.2, 2.75, 51.7], [2.08, 1.56, 49.99], [2.07, 3.96, 47.95], [4.21, 2.78, 46.23], [2.08, 1.53, 43.22], [4.2, 0.35, 41.5], [4.21, 2.75, 39.46], [2.07, 1.56, 37.75], [2.08, 3.98, 36.07], [4.2, 2.98, 33.97], [2.08, 1.73, 32.26]], "largest_force_eV_per_A": 0.024}, "notes_on_the_results": {"warnings": ["Spin–orbit coupling may close or invert GeSb₂Te₄'s gap, so its edges may be out by a few tenths of an eV.", "The comparison with measurements ranked the pairs of endings by their works of separation less the learned potential's costs of cutting their faces, and wasn't repeated with this ranking.", "The comparison with measurements had no search of the whole zone, and took every spin–orbit shift from r²SCAN, so it doesn't test how the edges of CaAgAs and GeSb₂Te₄ are found here."], "why_null": "Values of valence_offset_eV, conduction_offset_eV, interface_dipole_eV, alignment and other_endings that aren't known to be sound are left out."}, "run_times": ["structure search with the learned potential PET-MAD and D3 (64 atoms): 105 s on 16 vCPUs (AMD EPYC).", "r²SCAN+rVV10 potentials and edges of a bulk crystal in our DFT code, 2 runs (7 to 9 atoms): 6 to 18 s each on 16 vCPUs (AMD EPYC, Intel Xeon).", "HSE06 band edges of a bulk crystal in our DFT code, 2 runs (7 to 9 atoms): 12 to 31 s each on 16 vCPUs (AMD EPYC).", "r²SCAN+rVV10 relaxation of a slab in our DFT code, 7 runs (28 to 64 atoms): 42 to 406 s each on 16 vCPUs (Intel Xeon).", "r²SCAN+rVV10 single point of a slab in our DFT code, 7 runs (28 to 64 atoms): 46 to 516 s each on 16 vCPUs (Intel Xeon).", "r²SCAN+rVV10 single points of two or three slabs that differ in their far faces, for the ranking, in our DFT code, 2 runs (36 to 45 atoms): 127 to 153 s each on 16 vCPUs (Intel Xeon).", "HSE06 band edges of CaAgAs, at listed points and over the zone, in our DFT code (9 atoms): 65 s on 16 vCPUs (Intel Xeon).", "HSE06 band edges of CaAgAs over the zone, without and with spin–orbit coupling, each started from r²SCAN, in our DFT code (9 atoms): 1,268 s on 16 vCPUs (Intel Xeon).", "HSE06 band edges of GeSb₂Te₄, at listed points and over the zone, in our DFT code (7 atoms): 35 s on 16 vCPUs (Intel Xeon).", "HSE06 band edges of GeSb₂Te₄ over the zone, without and with spin–orbit coupling, each started from r²SCAN, in our DFT code (7 atoms): 131 s on 16 vCPUs (Intel Xeon)."]}